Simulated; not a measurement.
{"formula": "CrVS4", "space_group": "P-6m2", "property": "orbital make-up of the electronic states", "method": {"name": "r²SCAN+rVV10, with Löwdin's projections of the states", "program": "our DFT code", "known_error": "In our tests on 61 crystals, our DFT code and VASP agreed within 0.05 eV on a centre and 1 point on a share nine times in ten, but another choice of orbitals often changes a share by 10 to 60% of itself, and typically moves a centre by 0.1 eV, or by 0.3 for an early metal's d and 0.7 for a metal's p."}, "notes": ["Our DFT code projects the states on free atoms' orbitals, made orthogonal by Löwdin's method, and our own script averages over energy, so counts and shares are approximate.", "A shell's centre is the mean energy of the middle 80% of its filled states, over all its element's atoms, and its marks are the means around their 10% and 90% points. Its count includes its share of the bonds, so a formally empty shell has one too.", "Energies are from the valence-band top, and states are counted down to −17 eV. A shell may have gaps between its marks, so its centre is a mean and needn't be a level. Weight in a distant band can pull a mark far out, and the centre too.", "The shares of the highest filled and the lowest empty state are means over any states that are degenerate with them. Those within 0.3 eV can differ, since a flatter band nearby can outweigh that state.", "The rest of the states lies in shells that aren't named, such as most elements' outer s, or in no orbital, as between the atoms. Most metals' empty p shells aren't projected on, so their neighbours' counts and shares take in part of that weight.", "The remaining notes are on the crystal's structure and ground state.", "r²SCAN+rVV10 can choose the wrong magnetic order, or give one to a crystal that really has none."], "caution": "The crystal's structure or ground state is in some doubt; see the notes after the results.", "values": {"filled_shells": {"Cr 3d": {"electrons_per_atom": 5.0, "centre_eV": -2.73, "lower_mark_eV": -6.9, "upper_mark_eV": -0.8}, "V 3d": {"electrons_per_atom": 3.8, "centre_eV": -2.73, "lower_mark_eV": -7.0, "upper_mark_eV": -0.8}, "S 3p": {"electrons_per_atom": 4.4, "centre_eV": -3.39, "lower_mark_eV": -5.7, "upper_mark_eV": -1.4}}, "shares_within_0.3_eV_of_the_valence_band_top_percent": {"V 3d": 57, "S 3p": 34, "Cr 3d": 4, "the rest": 5}, "shares_within_0.3_eV_of_the_conduction_band_bottom_percent": {"V 3d": 43, "Cr 3d": 29, "S 3p": 22, "the rest": 6}, "shares_of_the_highest_filled_state_percent": {"V 3d": 61, "S 3p": 35, "the rest": 4}, "shares_of_the_lowest_empty_state_percent": {"V 3d": 70, "S 3p": 15, "Cr 3d": 5, "the rest": 10}, "other_spins_edge_below_the_valence_band_top_eV": 0.42, "other_spins_edge_above_the_conduction_band_bottom_eV": 0.13, "top_and_bottom_have_opposite_spins": true}, "structure": {"cell": {"a": 3.147, "c": 12.162}, "sites": [["Cr", "1a", 0, 0, 0], ["V", "1d", "1/3", "2/3", 0.5], ["S", "2g", 0, 0, 0.3777], ["S", "2h", "1/3", "2/3", 0.1188]], "relaxed_in": "r²SCAN+rVV10", "starting_structure": "a guess, made by putting other elements into another crystal's structure, and relaxing or resizing it with learned potentials"}, "ground_state": {"method": "r²SCAN+rVV10", "program": "our DFT code", "energy_above_hull_meV_per_atom": 103, "magnetic_order": "ferrimagnetic"}, "notes_on_the_results": {"notes": ["The remaining notes are on the crystal's structure and ground state.", "The crystal's relaxation began in space group P3m1 with 6 atoms in the primitive cell, and ended within 0.03 Å of the higher symmetry of space group P-6m2.", "In its magnetic order, a distortion strains the crystal by up to 0.2% and shifts atoms by up to 0.01 Å, which is averaged out in the structure that is given.", "Calculated moments can open a gap as narrow as this crystal's in one that is really a metal, as r²SCAN's do in TaSe₂, though a real gap may also be wider."]}, "run_times": {"this_property": ["Our DFT code, r²SCAN+rVV10 single point with density of states (24 atoms, 90 k-points, 450-point k-mesh for the density of states, spin-polarised): 5.2 min on 16 vCPUs (AMD EPYC)."]}}